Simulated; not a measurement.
{"title": "A molecule breaks one of a surface atom's bonds (the etchant: HF; the proton's relay: a group of the surface; the surface: α-cristobalite SiO₂(101) with 4.9 NH₂ per nm²; the site: 1; the bond: to *O (a back bond); the atom's end groups: F₃; the atom's bonds to the solid: 1; the earlier steps: 2 × HF)", "sort": "a molecule breaks one of a surface atom's bonds", "series": [{"series": "A molecule breaks one of a surface atom's bonds (the etchant: HF; the surface: α-cristobalite SiO₂(101) with 4.9 NH₂ per nm²; the site: 1; the bond: to *O (a back bond); the atom's end groups: F₃; the atom's bonds to the solid: 1; the earlier steps: 2 × HF)", "what_changes": "the proton's relay", "here": "a group of the surface"}, {"series": "A molecule breaks one of a surface atom's bonds (the etchant: HF; the proton's relay: a group of the surface; the atom's end groups: F₃; the atom's bonds to the solid: 1; the earlier steps: 2 × HF; the kind of bond: one to the solid)", "what_changes": "the surface and its site", "here": "α-cristobalite SiO₂(101) with 4.9 NH₂ per nm²; site 1; (*O)SiF₃; bond to *O (a back bond)"}, {"series": "A molecule breaks one of a surface atom's bonds (the etchant: HF; the proton's relay: a group of the surface; the surface: α-cristobalite SiO₂(101) with 4.9 NH₂ per nm²; the site: 1; the atom's end groups at first: F; the kind of bond: one to the solid; the earlier steps' gas: HF)", "what_changes": "the number of earlier steps on that atom", "here": "2, (*O)SiF₃, bond to *O (a back bond)"}], "method": "The structures were to be converged with r²SCAN+rVV10 on a slab, in VASP 6.6.1, after any search for them with a learned potential.", "no_result": "The step wasn't searched, since no OH or NH group lies near enough to relay the proton.", "run_times": ["r²SCAN+rVV10 relaxation in VASP, with the learned potential PET-MAD choosing the steps, 9 runs (118 to 122 atoms): 265 to 1,092 s each on 32 vCPUs (AMD EPYC, Intel Xeon).", "r²SCAN+rVV10 single point in VASP, after a rough start in RPBE, 9 runs (118 to 122 atoms): 234 to 377 s each on 32 vCPUs (AMD EPYC, Intel Xeon).", "search for the lowest product with the learned potential PET-MAD and D3(BJ), 2 runs (120 to 122 atoms): 547 to 725 s each on 16 vCPUs (AMD EPYC).", "r²SCAN+rVV10 relaxation of a molecule in VASP, with the learned potential PET-MAD choosing the steps (2 atoms): 112 s on 8 vCPUs (AMD EPYC).", "r²SCAN+rVV10 single point of a molecule in VASP, after a rough start in RPBE (2 atoms): 94 s on 8 vCPUs (AMD EPYC).", "relaxations with the learned potential PET-MAD and D3(BJ) (122 atoms): 343 s on 8 vCPUs (AMD EPYC)."]}